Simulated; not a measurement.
{"property": "binding of a point defect to a dislocation", "host": "Zr", "host_structure": "hcp", "dislocation": "prismatic ⟨a⟩ edge dislocation", "burgers_vector": "1/3⟨11-20⟩, 3.18 Å long", "line": "[0001]", "glide_plane": "{1-100}", "defect": "In in place of Zr", "series": ["Substitutes for Zr, and its vacancy, at the prismatic ⟨a⟩ edge dislocation in Zr, by defect", "In in place of Zr at the dislocations of Zr, by dislocation", "Substitutional In at the prismatic ⟨a⟩ edge dislocation in hcp elements, by host"], "definition": "The defect's energy in the perfect crystal less that at its best place found at the core, each over the same cell without it, so that a positive value means attraction. The defect is defined by the atoms added and removed, and may take any shape.", "cell": "A periodic cell of 648 atoms, 10.2 Å long along the line, has two straight dislocations of opposite sign. Each lies 25 Å from the nearest other, and the cell was strained to cancel its mean normal stresses across the line, which leaves shear stresses of up to 0.1 GPa. Like dislocations repeat every 43 Å on a glide plane, which makes a split or spread core narrower than a lone one. One dislocation takes the defect.", "method": "Plane-wave PAW DFT in our DFT code, at 0 K, with no vibrations or spin–orbit coupling. Every run has a cutoff of 330 eV (the middle of its fade, and below the program's default for many elements) and Gaussian smearing of 0.25 eV. PBEsol relaxed the structures, at its own lattice. The values in r²SCAN and RPBE are single points on those, scaled to each one's own volume. Each supercell's energy follows our DFT code's search for lower electronic states, magnetic ones included. The reference is a perfect supercell of 256 atoms with the same length along the line. Forces are under 0.02 eV/Å, with the atoms over 13 Å across the line from the defect held, on a 1×1×2 k-mesh that is shifted by a quarter step. Half-shifted meshes of 2×2×6 and 3×3×6 in the two cells, run from the same moments with no new search, change PBEsol's binding by +0.02 eV, which is added to each method's value. They also decide between places within 0.08 eV.", "search": "At the core the learned potential PET-MAD made 47 relaxations, from unlike sites and from random leaps. DFT relaxed 4 structures: the lowest of those and some sites picked for their strain or bonding. The perfect crystal was searched likewise, with 1 in DFT.", "known_errors": "This kind of calculation narrowly missed its check against measurements. r²SCAN gave 9 of 13 bindings within a factor of 1.5 (median error 18%), while H in Al, N in Fe, O in Ta and Ag in Al were 36 to 70% too weak. Differences between like cases had 13 of 16 signs right, but a median error of 53%, where 50% was allowed. That covers only the hosts Al, Fe, Ni, Cu, Ag, Ta and W. In a test with embedded-atom potentials, this cell bound a vacancy 27% more strongly in Mg and 57% more strongly in Zr than a cell over twice as wide. In 5 DFT repeats, a line at least half as long again changed the binding by 0.015 eV (3%) on average. In 11 random cases, a search twice as wide and from another seed changed none by over 0.03 eV (3%). On nine bindings in Al, Cu, Mo and W, eight of them in smaller cells, r²SCAN in VASP differed by 0.012 eV (2%) on average, and by at most 0.035 eV (9%). On 27 in Al, Nb and Ta it differed by 0.029 eV (4%) on average, and most for Fe, whose moments differed too: by 0.12 eV (14%) in Ta, and by 0.23 eV in Nb, where our DFT code found no binding. In 58 tests of r²SCAN, PBEsol and RPBE on small cells, these settings gave forces within 0.5% of those at 600 eV with the default cores.", "binding_energy_eV": {"PBEsol": 0.18, "r²SCAN": 0.3, "RPBE": 0.28}, "agreement": "All find attraction. They span 0.12 eV, or 47% of their mean size.", "by_place": {"about": "PBEsol's binding at each unlike place that it relaxed, on the relaxations' mesh, plus the finer meshes' change of the best place's binding. So the other rows can be 0.1 eV off.", "columns": ["x from the core's middle (Å)", "y", "the clean site's volume (% over the crystal's)", "nearest atoms", "binding (eV)"], "rows": [[1.0, -1.4, -4.2, "11 Zr at 2.89–3.24 Å", 0.18], [3.9, -1.3, -3.3, "11 Zr at 2.91–3.27 Å", 0.08], [19.2, 3.0, 0.0, "12 Zr at 3.12–3.21 Å", 0.05, "between the dislocations"], [1.1, 1.5, 9.0, "13 Zr at 3.07–3.44 Å", -0.37]]}, "structures_in_PBEsol": {"about": "Of the main states. Atoms are given in Å from the guest, with z along the line, and at the core y normal to {1-100}. The crystal's nearest neighbours are 3.17 Å apart. A Löwdin charge depends on its basis, and suits only a comparison of the two places.", "clean_core": {"atoms_unlike_the_crystal's_by_common_neighbour_analysis_in_5.12_ang_of_line": {"other": 16}}, "at_the_core": {"ang_from_the_core's_middle": 1.7, "side": "the extra half-plane's (compressed)", "clean_site's_Voronoi_volume_percent_over_the_crystal's": -4.2, "nearest_atoms": "11 Zr at 2.89–3.24 Å", "ang_off_its_site": 0.12, "host_atoms_that_moved_over_0.3_bonds": 0, "Lowdin_charge_e": -0.74, "moment_added_to_the_cell_muB": 0.0, "atoms": ["In 0.00 0.00 0.00", "Zr 2.89 -0.07 0.00", "Zr -2.89 -0.12 0.00", "Zr 0.10 2.94 0.00", "Zr 0.01 -1.65 -2.52", "Zr 0.01 -1.65 2.52", "Zr -1.50 -2.87 0.00", "Zr -1.49 1.18 -2.62", "Zr -1.49 1.18 2.62", "Zr 1.55 -2.85 0.00", "Zr 1.48 1.19 -2.63", "Zr 1.47 1.19 2.63", "Zr -3.01 -1.73 2.57", "Zr -3.01 -1.73 -2.58", "Zr 3.03 -1.74 2.57", "Zr 3.03 -1.74 -2.58", "Zr -3.25 2.91 0.00", "Zr 3.45 2.93 0.00"]}, "in_the_perfect_crystal": {"nearest_atoms": "12 Zr at 3.13–3.15 Å", "ang_off_its_site": 0.0, "host_atoms_that_moved_over_0.3_bonds": 0, "Lowdin_charge_e": -0.72, "moment_added_to_the_cell_muB": 0.0, "atoms": ["In 0.00 0.00 0.00", "Zr 1.57 -0.91 2.55", "Zr -1.57 -0.91 -2.55", "Zr 0.00 1.82 -2.55", "Zr 1.57 -0.91 -2.55", "Zr -1.57 -0.91 2.55", "Zr 0.00 1.81 2.55", "Zr -1.55 -2.75 0.00", "Zr -3.15 0.03 0.00", "Zr -1.60 2.72 0.00", "Zr 1.55 -2.75 0.00", "Zr 3.15 0.03 0.00", "Zr 1.60 2.72 0.00", "Zr 3.21 1.85 2.59", "Zr 3.21 1.85 -2.58", "Zr 0.00 -3.71 -2.58", "Zr -3.21 1.85 -2.58", "Zr 0.00 -3.71 2.58", "Zr -3.21 1.86 2.58"]}}, "run_times": ["PBEsol relaxation of the host alone in the dipole's cell, with a search for lower electronic states, in our DFT code (648 atoms): 279 s on one H100.", "a search of a defect's sites and shapes, with the learned potential PET-MAD, 2 runs (256 to 648 atoms): 57 to 141 s each on 16 vCPUs (AMD EPYC 9755).", "PBEsol relaxation of the defect in the dipole's cell, with a search for lower electronic states, in our DFT code, 4 runs (648 atoms): 200 to 219 s each on one H100.", "PBEsol single point of the host alone in the dipole's cell, on a finer mesh, in our DFT code (648 atoms): 116 s on one H100.", "PBEsol single point of the defect in the dipole's cell, on a finer mesh, in our DFT code (648 atoms): 137 s on one H100.", "r²SCAN single point of the defect in the dipole's cell, with a search for lower electronic states, in our DFT code (648 atoms): 442 s on one H100.", "r²SCAN single point of the host alone in the dipole's cell, with a search for lower electronic states, in our DFT code (648 atoms): 447 s on one H100.", "RPBE single point of the defect in the dipole's cell, with a search for lower electronic states, in our DFT code (648 atoms): 192 s on one H100.", "RPBE single point of the host alone in the dipole's cell, with a search for lower electronic states, in our DFT code (648 atoms): 210 s on one H100.", "PBEsol relaxation of the host alone in the perfect supercell, with a search for lower electronic states, in our DFT code (256 atoms): 39 s on one H100.", "PBEsol relaxation of the defect in the perfect supercell, with a search for lower electronic states, in our DFT code (256 atoms): 40 s on one H100.", "PBEsol single point of the host alone in the perfect supercell, on a finer mesh, in our DFT code (256 atoms): 26 s on one H100.", "PBEsol single point of the defect in the perfect supercell, on a finer mesh, in our DFT code (256 atoms): 30 s on one H100.", "r²SCAN single point of the defect in the perfect supercell, with a search for lower electronic states, in our DFT code (256 atoms): 71 s on one H100.", "r²SCAN single point of the host alone in the perfect supercell, with a search for lower electronic states, in our DFT code (256 atoms): 64 s on one H100.", "RPBE single point of the defect in the perfect supercell, with a search for lower electronic states, in our DFT code (256 atoms): 37 s on one H100.", "RPBE single point of the host alone in the perfect supercell, with a search for lower electronic states, in our DFT code (256 atoms): 40 s on one H100."]}